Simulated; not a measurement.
{"formula": "MgHf2In3", "space_group": "Cmmm", "property": "Bader charges", "method": {"name": "r²SCAN, with Bader's analysis of the density", "program": "our DFT code", "known_error": "In our tests on over 100 crystals, our DFT code's and VASP's mean charges of an element differed by 0.01 e in the median, and by about 0.3 e at most, in perchlorates, where our DFT code's match a calculation with all the electrons."}, "notes": ["Sites are numbered by element in the order of the structure's list, and are given only where an element's atoms differ by 0.05 e or more.", "A Bader charge is not an oxidation state: in a salt it's usually smaller, and in an alloy it also counts how the atoms share the space.", "Our own script averages the atoms' charges, and gives any maximum of the density on a bond between two like atoms of a non-metal or metalloid to those atoms.", "Electrons between the atoms, as in an electride, count as an atom's unless the density has a maximum there.", "The values leave out spin–orbit coupling."], "structure": {"cell": {"a": 4.195, "b": 13.65, "c": 4.467}, "sites": [["Mg", "2a", 0, 0, 0], ["Hf", "4j", 0, 0.1633, 0.5], ["In", "2c", 0.5, 0, 0.5], ["In", "4i", 0, 0.3301, 0]], "relaxed_in": "r²SCAN", "starting_structure": "a guess, made by putting other elements into another crystal's structure, and relaxing or resizing it with learned potentials"}, "values": {"mean_charges_e": {"Mg": 1.48, "Hf": 0.82, "In": -1.04}, "charges_of_unlike_sites_e": {"In1": -1.16, "In2": -0.98}, "mean_basin_volumes_Å3": {"Mg": 6.8, "Hf": 19.3, "In": 27.5}}, "ground_state": {"method": "r²SCAN", "program": "our DFT code", "energy_above_hull_meV_per_atom": 0, "magnetic_order": "none"}, "run_times": {"this_property": ["Our DFT code, r²SCAN single point with Bader charges (6 atoms, 672 k-points): 33 s on 4 vCPUs (AMD EPYC)."]}}